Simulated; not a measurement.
{"formula": "SrGaPO", "space_group": "P6_3mc", "property": "Bader charges", "method": {"name": "r²SCAN, with Bader's analysis of the density", "program": "our DFT code", "known_error": "In our tests on over 100 crystals, our DFT code's and VASP's mean charges of an element differed by 0.01 e in the median, and by about 0.3 e at most, in perchlorates, where our DFT code's match a calculation with all the electrons."}, "notes": ["A Bader charge is not an oxidation state: in a salt it's usually smaller, and in an alloy it also counts how the atoms share the space.", "Our own script averages the atoms' charges, and gives any maximum of the density on a bond between two like atoms of a non-metal or metalloid to those atoms.", "The remaining notes are on the crystal's structure and ground state.", "The gap in r²SCAN is typically 20 to 30% too narrow, by our tests."], "structure": {"cell": {"a": 3.932, "c": 11.705}, "sites": [["Sr", "2b", "1/3", "2/3", 0], ["Ga", "2a", 0, 0, 0.2289], ["P", "2b", "1/3", "2/3", 0.2979], ["O", "2a", 0, 0, 0.0703]], "relaxed_in": "r²SCAN", "starting_structure": "a guess, made by putting other elements into another crystal's structure, and relaxing or resizing it with learned potentials"}, "values": {"mean_charges_e": {"Sr": 1.56, "Ga": 1.13, "P": -1.26, "O": -1.42}, "mean_basin_volumes_Å3": {"Sr": 18.0, "Ga": 13.7, "P": 29.6, "O": 17.0}}, "ground_state": {"method": "r²SCAN", "program": "our DFT code", "energy_above_hull_meV_per_atom": 0, "magnetic_order": "none"}, "run_times": {"this_property": ["Our DFT code, r²SCAN single point with Bader charges (8 atoms, 400 k-points): 14 s on 4 vCPUs (AMD EPYC)."]}}